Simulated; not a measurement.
{"material": "I4/mmm MoSi₂(101) on P4/mmm Ca₃BN₃(110)", "family": "metals on semiconductors and insulators", "design": {"substrate": "Ca3BN3", "film": "MoSi2", "fit": 1}, "method": "One abrupt interface between two stoichiometric slabs in vacuum, at 0 K, with the film strained to the substrate. Each crystal was relaxed beforehand in r²SCAN+rVV10 in VASP. The learned potential PET-MAD ranked its faces and endings, and with D3 chose the arrangement, and but for a ferromagnet set the film's thinning and inner displacements and each slab's far face, which DFT holds as they are. r²SCAN+rVV10 in our DFT code (PAW, 480 eV, dipole correction) relaxed up to 6 Å on each side of the interface, and the same atoms of each slab alone, for up to three pairs of endings. The values are those of the pair with the highest work of separation less what its two cuts cost in the potential. Band edges are those of the unstrained bulk crystals in HSE06, plus any spin–orbit shift from r²SCAN in VASP, lined up by the atoms' potentials in each slab's middle, and followed to the interface along any field there.", "check_against_measurements": {"summary": "The barriers were compared with published measurements on 249 pairs, whatever face was measured and with a pair's two barriers related by its measured gap, and were 0.45 eV off for electrons and 0.53 for holes (root mean square), with the largest misses on wide gaps. Their differences between two substrates under one metal beat predicting none, though for electrons only narrowly without the gaps of over 5 eV, but those between two metals on one substrate didn't: they were 0.44 eV off against 0.38, though 70% of those measured at 0.2 eV or more had the right sign. The works were compared with those of 62 pairs, mostly from liquid drops on ceramics or glass and then raised by 28% (the median by which the solid metals' calculated surface energies exceed their liquids' measured surface tensions), and were 0.76 J/m² too high on average, most of all on nitrides, SiC and diamond, and their differences were worse than predicting none (1.04 against 0.54 J/m²). The dipole is unchecked. Where two metals' barriers were calculated to differ by 0.65 eV or more, the measured difference was typically a third of that, so a ranking of metals is the calculation's, and may not hold in real contacts. The 25 electron barriers that were calculated at 0.6 eV or less, with 1.5 eV or more for holes, were 0.5 eV too low on average. About a fifth of the library was added after this comparison: most of its magnets, ordered alloys and semimetals, every crystal of over 24 atoms, and those with Pr, Nd or a noble gas. Eleven electron barriers with those metals, seven of them Cr's, were then 0.77 eV off, or 0.43 without Cr on BN, which was 2.2 eV too low. Three more were stopped unfinished.", "properties": {"electron barrier": {"bar": "missed, with an error in a change of substrate of 0.63 eV, against a bar of 0.40 and 1.31 for predicting no change", "least_change_taken_as_resolved": "0.65 eV"}, "hole barrier": {"bar": "missed, with an error in a change of substrate of 0.80 eV, against a bar of 0.40 and 1.71 for predicting no change", "least_change_taken_as_resolved": "0.8 eV"}}, "failed": {"a barrier's change between two metals on one substrate": "an error of 0.44 eV, against a bar of 0.40 and 0.38 for predicting no change", "work of separation": "an error in a change of 1.04 J/m², against a bar of 0.45 and 0.54 for predicting no change"}}, "known_limit": "Against measurements of liquid metals on crystals with a gap, this method's works of separation did worse than predicting no change. They are those of ideal, clean faces, and can be many times the measured ones, above all on diamond, SiC and nitrides.", "warnings": ["Nothing tests whether the two crystals would react, or whether this interface could be grown. Other faces, endings or oxygen contents can give very different values."], "caution": "Some of these results are doubtful; see the notes after them.", "substrate": {"formula": "Ca3BN3", "space_group": "P4/mmm", "lattice_lengths_A": [3.545, 3.545, 8.099], "face": "(110)", "cells_in_the_ending": 1, "outer_planes_before_relaxing": "Ca₃BN₃, Ca₃BN₃ at 2.5 Å", "hse06_gap_eV": 1.29, "spin_orbit_coupling_included": false, "bare_ionisation_energy_eV": 2.98, "bare_electron_affinity_eV": 1.69}, "film": {"formula": "MoSi2", "space_group": "I4/mmm", "lattice_lengths_A": [3.198, 3.198, 7.817], "face": "(101)", "cells_in_the_ending": 1, "outer_planes_before_relaxing": "Si, Mo at 1.0 Å, Si at 2.0 Å, Si at 3.0 Å", "bare_work_function_eV": 5.17}, "fit": "6 cells of MoSi₂(101) on 2 of Ca₃BN₃(110), with [10-1] along [001], in 81.2 Å² and 198 atoms; the film is strained by +4.5% and −4.1% in the plane and −0.2% along its normal", "values": {"electron_barrier_eV": 0.43, "hole_barrier_eV": 0.86, "work_of_separation_J_per_m2": 1.57, "shortest_distance_across_A": 1.75, "interface_dipole_eV": 3.05}, "standard_errors": {}, "definitions": {"electron_barrier_eV": "The substrate's conduction edge less the Fermi level.", "hole_barrier_eV": "The Fermi level less the substrate's valence edge.", "work_of_separation_J_per_m2": "The energy to part the interface into two relaxed slabs, with the film still strained.", "shortest_distance_across_A": "The shortest distance between an atom of the substrate and one of the film.", "interface_dipole_eV": "How far joining raises the film's levels against the substrate's, from where a common vacuum level puts them."}, "search": ["the learned potential PET-MAD, with D3's dispersion, relaxed 32 placings, and has a work of separation of 1.69 J/m² for this one", "Ca₃BN₃ ends, before relaxing and in one cell of its face, in Ca₃BN₃, Ca₃BN₃ at 2.5 Å", "MoSi₂ ends, before relaxing and in one cell of its face, in Si, Mo at 1.0 Å, Si at 2.0 Å, Si at 3.0 Å"], "other_endings": [], "bonding": "shortest distance across 1.75 Å (Si–N, the film's atom first); contacts within 1.17 times their covalent radii and 0.7 Å of both atoms' shortest: Si–N 3.7 per nm² at 1.75–1.96 Å, Si–B 1.2 per nm² at 2.07 Å, Mo–B 1.2 per nm² at 2.72 Å, Si–Ca 4.9 per nm² at 2.87–3.36 Å, Mo–Ca 4.9 per nm² at 3.27–3.49 Å", "structure": {"cell_A": [[0.0, 8.099, 0.0], [-10.026, 0.0, 0.0], [0.0, 0.0, 46.08]], "symbols": "Ca Ca Ca B N N N Ca Ca Ca B N N N Ca Ca Ca B N N N Ca Ca Ca B N N N Ca Ca Ca B N N N Ca Ca Ca B N N N Ca Ca Ca B N N N Ca Ca Ca B N N N Ca Ca Ca B N N N Ca Ca Ca B N N N Ca Ca Ca B N N N Ca Ca Ca B N N N Ca Ca Ca B N N N Ca Ca Ca B N N N Ca Ca Ca B N N N Ca Ca Ca B N N N Ca Ca Ca B N N N Ca Ca Ca B N N N Si Mo Si Si Mo Si Si Mo Si Si Mo Si Si Mo Si Si Mo Si Si Mo Si Si Mo Si Si Mo Si Si Mo Si Si Mo Si Si Mo Si Si Mo Si Si Mo Si Si Mo Si Si Mo Si Si Mo Si Si Mo Si Si Mo Si Si Mo Si Si Mo Si Si Mo Si Si Mo Si Si Mo Si", "substrate_atoms": 126, "positions_from_the_learned_potential_A": [[-5.01, 8.1, 6.75], [-2.5, 2.19, 6.61], [-2.5, 5.9, 6.61], [-5.01, 4.04, 6.62], [-2.51, 8.09, 6.72], [-5.02, 2.69, 6.67], [-5.01, 5.39, 6.68], [-2.51, 8.1, 9.17], [-5.01, 2.27, 9.12], [-5.01, 5.83, 9.12], [-2.51, 4.05, 9.13], [-5.01, 8.1, 9.14], [-2.51, 2.71, 9.13], [-2.5, 5.39, 9.14], [-5.01, 0.0, 11.63], [-2.51, 2.25, 11.63], [-2.51, 5.85, 11.63], [-5.01, 4.05, 11.63], [-2.51, 0.0, 11.63], [-5.01, 2.7, 11.63], [-5.01, 5.4, 11.63], [-2.51, 0.0, 14.14], [-5.01, 2.25, 14.14], [-5.01, 5.85, 14.14], [-2.51, 4.05, 14.14], [-5.01, 0.0, 14.14], [-2.51, 2.7, 14.14], [-2.51, 5.4, 14.14], [-5.01, 0.0, 16.65], [-2.51, 2.25, 16.65], [-2.51, 5.85, 16.65], [-5.01, 4.05, 16.65], [-2.51, 0.0, 16.65], [-5.01, 2.7, 16.65], [-5.01, 5.4, 16.65], [-2.51, 0.0, 19.15], [-5.01, 2.25, 19.15], [-5.01, 5.85, 19.15], [-2.51, 4.05, 19.15], [-5.01, 0.0, 19.15], [-2.51, 2.7, 19.15], [-2.51, 5.4, 19.15], [-5.01, 0.0, 21.66], [-2.51, 2.25, 21.66], [-2.51, 5.85, 21.66], [-5.01, 4.05, 21.66], [-2.51, 0.0, 21.66], [-5.01, 2.7, 21.66], [-5.01, 5.4, 21.66], [-2.49, 8.07, 24.13], [-5.02, 2.27, 24.1], [-5.01, 5.8, 24.06], [-2.47, 4.07, 24.16], [-5.03, 8.08, 24.16], [-2.47, 2.72, 24.19], [-2.46, 5.42, 24.14], [-5.03, 0.0, 26.45], [-2.53, 2.24, 26.64], [-2.65, 5.68, 26.74], [-5.0, 3.8, 26.45], [-2.55, 8.01, 26.72], [-5.01, 2.45, 26.46], [-5.0, 5.13, 26.26], [-10.02, 8.1, 6.75], [-7.52, 2.19, 6.61], [-7.52, 5.9, 6.61], [-0.0, 4.04, 6.62], [-7.52, 8.09, 6.72], [-0.01, 2.69, 6.67], [-10.02, 5.39, 6.68], [-7.52, 8.1, 9.17], [-10.03, 2.27, 9.12], [-10.02, 5.83, 9.12], [-7.52, 4.05, 9.13], [-10.03, 8.1, 9.14], [-7.52, 2.71, 9.13], [-7.52, 5.39, 9.14], [0.0, 0.0, 11.63], [-7.52, 2.25, 11.63], [-7.52, 5.85, 11.63], [0.0, 4.05, 11.63], [-7.52, 0.0, 11.63], [0.0, 2.7, 11.63], [0.0, 5.4, 11.63], [-7.52, 0.0, 14.14], [0.0, 2.25, 14.14], [0.0, 5.85, 14.14], [-7.52, 4.05, 14.14], [0.0, 0.0, 14.14], [-7.52, 2.7, 14.14], [-7.52, 5.4, 14.14], [-10.03, 0.0, 16.65], [-7.52, 2.25, 16.65], [-7.52, 5.85, 16.65], [-10.03, 4.05, 16.65], [-7.52, 0.0, 16.65], [-10.03, 2.7, 16.65], [-10.03, 5.4, 16.65], [-7.52, 0.0, 19.15], [-10.03, 2.25, 19.15], [-10.03, 5.85, 19.15], [-7.52, 4.05, 19.15], [-10.03, 0.0, 19.15], [-7.52, 2.7, 19.15], [-7.52, 5.4, 19.15], [-10.03, 0.0, 21.66], [-7.52, 2.25, 21.66], [-7.52, 5.85, 21.66], [-10.03, 4.05, 21.66], [-7.52, 0.0, 21.66], [-10.03, 2.7, 21.66], [-10.03, 5.4, 21.66], [-7.54, 8.06, 24.12], [-10.01, 2.32, 24.19], [-0.0, 5.89, 24.22], [-7.55, 4.04, 24.17], [-10.02, 0.08, 24.35], [-7.53, 2.69, 24.2], [-7.57, 5.38, 24.15], [-0.01, 8.06, 26.77], [-7.47, 2.14, 26.72], [-7.37, 5.59, 26.75], [-10.01, 4.39, 26.8], [-7.51, 7.91, 26.82], [-9.92, 3.03, 26.78], [-0.05, 5.71, 26.71], [-3.15, 4.83, 39.47], [-3.15, 2.46, 38.6], [-4.82, 4.15, 37.69], [-4.82, 1.82, 36.73], [-3.15, 3.54, 35.7], [-4.82, 5.27, 34.74], [-4.82, 2.97, 33.77], [-3.14, 4.69, 32.81], [-3.14, 2.38, 31.79], [-4.8, 4.11, 30.81], [-1.54, 1.72, 29.92], [-3.1, 3.51, 29.09], [-4.82, 0.78, 39.47], [-4.82, 6.51, 38.6], [-6.49, 0.1, 37.69], [-6.49, 5.87, 36.73], [-4.82, 7.59, 35.7], [-6.49, 1.22, 34.74], [-6.51, 7.0, 33.77], [-4.82, 0.64, 32.82], [-4.83, 6.4, 31.83], [-6.5, 0.05, 30.91], [-3.15, 5.82, 29.95], [-4.86, 7.43, 29.18], [-6.49, 4.83, 39.47], [-6.49, 2.46, 38.6], [-8.16, 4.15, 37.69], [-8.16, 1.82, 36.73], [-6.49, 3.54, 35.7], [-8.16, 5.27, 34.74], [-8.16, 2.96, 33.76], [-6.5, 4.69, 32.81], [-6.48, 2.38, 31.79], [-8.25, 4.11, 30.76], [-4.78, 1.74, 29.9], [-6.53, 3.47, 29.12], [-8.16, 0.78, 39.47], [-8.16, 6.51, 38.6], [-9.83, 0.1, 37.69], [-9.83, 5.87, 36.73], [-8.16, 7.59, 35.7], [-9.83, 1.22, 34.74], [-9.83, 7.0, 33.74], [-8.17, 0.62, 32.78], [-8.21, 6.4, 31.69], [-9.82, 8.1, 30.7], [-6.49, 5.81, 29.93], [-7.58, 7.77, 28.57], [-9.83, 4.83, 39.47], [-9.83, 2.46, 38.6], [-1.47, 4.15, 37.69], [-1.47, 1.82, 36.73], [-9.83, 3.54, 35.7], [-1.48, 5.27, 34.74], [-1.47, 2.96, 33.76], [-9.83, 4.68, 32.77], [-9.83, 2.32, 31.77], [-1.4, 4.1, 30.75], [-8.13, 1.74, 29.93], [-9.86, 3.12, 28.75], [-1.47, 0.78, 39.47], [-1.47, 6.51, 38.6], [-3.14, 0.1, 37.69], [-3.15, 5.87, 36.73], [-1.48, 7.59, 35.7], [-3.15, 1.22, 34.74], [-3.13, 7.0, 33.77], [-1.46, 0.63, 32.8], [-1.41, 6.4, 31.69], [-3.13, 0.01, 30.98], [-9.82, 5.74, 29.74], [-2.57, 8.02, 28.46]], "relaxed_positions_A": [[-5.01, 8.1, 6.75], [-2.5, 2.19, 6.61], [-2.5, 5.9, 6.61], [-5.01, 4.04, 6.62], [-2.51, 8.09, 6.72], [-5.02, 2.69, 6.67], [-5.01, 5.39, 6.68], [-2.51, 8.1, 9.17], [-5.01, 2.27, 9.12], [-5.01, 5.83, 9.12], [-2.51, 4.05, 9.13], [-5.01, 8.1, 9.14], [-2.51, 2.71, 9.13], [-2.5, 5.39, 9.14], [-5.01, 0.0, 11.63], [-2.51, 2.25, 11.63], [-2.51, 5.85, 11.63], [-5.01, 4.05, 11.63], [-2.51, 0.0, 11.63], [-5.01, 2.7, 11.63], [-5.01, 5.4, 11.63], [-2.51, 0.0, 14.14], [-5.01, 2.25, 14.14], [-5.01, 5.85, 14.14], [-2.51, 4.05, 14.14], [-5.01, 0.0, 14.14], [-2.51, 2.7, 14.14], [-2.51, 5.4, 14.14], [-5.01, 0.0, 16.65], [-2.51, 2.25, 16.65], [-2.51, 5.85, 16.65], [-5.01, 4.05, 16.65], [-2.51, 0.0, 16.65], [-5.01, 2.7, 16.65], [-5.01, 5.4, 16.65], [-2.51, 0.0, 19.15], [-5.01, 2.25, 19.15], [-5.01, 5.85, 19.15], [-2.51, 4.05, 19.15], [-5.01, 0.0, 19.15], [-2.51, 2.7, 19.15], [-2.51, 5.4, 19.15], [-5.01, 0.0, 21.66], [-2.51, 2.25, 21.66], [-2.51, 5.85, 21.66], [-5.01, 4.05, 21.66], [-2.51, 0.0, 21.66], [-5.01, 2.7, 21.66], [-5.01, 5.4, 21.66], [-2.46, 8.09, 24.14], [-5.01, 2.28, 24.07], [-5.0, 5.83, 24.07], [-2.46, 4.07, 24.15], [-5.01, 8.11, 24.11], [-2.47, 2.72, 24.14], [-2.43, 5.42, 24.16], [-5.0, 0.04, 26.41], [-2.5, 2.28, 26.64], [-2.6, 5.69, 26.75], [-4.99, 3.9, 26.42], [-2.56, 8.03, 26.7], [-5.0, 2.55, 26.39], [-4.98, 5.23, 26.28], [-10.02, 8.1, 6.75], [-7.52, 2.19, 6.61], [-7.52, 5.9, 6.61], [-0.0, 4.04, 6.62], [-7.52, 8.09, 6.72], [-0.01, 2.69, 6.67], [-10.02, 5.39, 6.68], [-7.52, 8.1, 9.17], [-10.03, 2.27, 9.12], [-10.02, 5.83, 9.12], [-7.52, 4.05, 9.13], [-10.03, 8.1, 9.14], [-7.52, 2.71, 9.13], [-7.52, 5.39, 9.14], [0.0, 0.0, 11.63], [-7.52, 2.25, 11.63], [-7.52, 5.85, 11.63], [0.0, 4.05, 11.63], [-7.52, 0.0, 11.63], [0.0, 2.7, 11.63], [0.0, 5.4, 11.63], [-7.52, 0.0, 14.14], [0.0, 2.25, 14.14], [0.0, 5.85, 14.14], [-7.52, 4.05, 14.14], [0.0, 0.0, 14.14], [-7.52, 2.7, 14.14], [-7.52, 5.4, 14.14], [-10.03, 0.0, 16.65], [-7.52, 2.25, 16.65], [-7.52, 5.85, 16.65], [-10.03, 4.05, 16.65], [-7.52, 0.0, 16.65], [-10.03, 2.7, 16.65], [-10.03, 5.4, 16.65], [-7.52, 0.0, 19.15], [-10.03, 2.25, 19.15], [-10.03, 5.85, 19.15], [-7.52, 4.05, 19.15], [-10.03, 0.0, 19.15], [-7.52, 2.7, 19.15], [-7.52, 5.4, 19.15], [-10.03, 0.0, 21.66], [-7.52, 2.25, 21.66], [-7.52, 5.85, 21.66], [-10.03, 4.05, 21.66], [-7.52, 0.0, 21.66], [-10.03, 2.7, 21.66], [-10.03, 5.4, 21.66], [-7.54, 8.08, 24.14], [-10.01, 2.35, 24.21], [0.01, 5.91, 24.37], [-7.55, 4.06, 24.15], [-10.01, 0.1, 24.33], [-7.53, 2.71, 24.14], [-7.57, 5.4, 24.15], [0.02, 8.13, 26.91], [-7.48, 2.24, 26.66], [-7.38, 5.65, 26.75], [-9.99, 4.49, 27.24], [-7.42, 7.98, 26.72], [-9.98, 3.15, 26.73], [0.02, 5.83, 26.91], [-3.25, 4.79, 39.49], [-3.25, 2.43, 38.63], [-4.92, 4.11, 37.72], [-4.92, 1.79, 36.76], [-3.25, 3.51, 35.72], [-4.92, 5.23, 34.76], [-4.92, 2.93, 33.8], [-3.24, 4.63, 32.83], [-3.24, 2.32, 31.82], [-4.92, 4.05, 30.85], [-1.64, 1.63, 29.96], [-3.23, 3.44, 29.16], [-4.92, 0.74, 39.49], [-4.92, 6.48, 38.63], [-6.59, 0.07, 37.72], [-6.59, 5.84, 36.76], [-4.92, 7.56, 35.72], [-6.59, 1.18, 34.76], [-6.6, 6.96, 33.8], [-4.92, 0.59, 32.84], [-4.93, 6.34, 31.85], [-6.6, -0.03, 30.97], [-3.28, 5.76, 29.95], [-4.94, 7.41, 29.18], [-6.59, 4.79, 39.49], [-6.59, 2.43, 38.63], [-8.26, 4.11, 37.72], [-8.26, 1.79, 36.76], [-6.59, 3.51, 35.72], [-8.26, 5.23, 34.76], [-8.27, 2.92, 33.78], [-6.6, 4.63, 32.82], [-6.6, 2.32, 31.82], [-8.36, 4.04, 30.75], [-4.91, 1.67, 29.93], [-6.62, 3.43, 29.15], [-8.26, 0.74, 39.49], [-8.26, 6.48, 38.63], [-9.93, 0.07, 37.72], [-9.93, 5.84, 36.76], [-8.26, 7.56, 35.72], [-9.93, 1.18, 34.76], [-9.93, 6.95, 33.76], [-8.29, 0.57, 32.82], [-8.31, 6.33, 31.7], [-9.92, 7.99, 30.75], [-6.58, 5.76, 29.94], [-7.33, 7.95, 28.46], [-9.93, 4.79, 39.49], [-9.93, 2.43, 38.63], [-1.58, 4.11, 37.72], [-1.58, 1.79, 36.76], [-9.93, 3.51, 35.72], [-1.58, 5.23, 34.76], [-1.57, 2.92, 33.78], [-9.93, 4.63, 32.8], [-9.93, 2.27, 31.8], [-1.49, 4.04, 30.76], [-8.21, 1.65, 29.95], [-9.95, 3.01, 28.68], [-1.58, 0.74, 39.49], [-1.58, 6.48, 38.63], [-3.25, 0.07, 37.72], [-3.25, 5.84, 36.76], [-1.58, 7.56, 35.72], [-3.25, 1.18, 34.76], [-3.24, 6.96, 33.8], [-1.55, 0.57, 32.82], [-1.52, 6.33, 31.69], [-3.25, -0.04, 30.99], [-9.94, 5.62, 29.72], [-2.66, 8.04, 28.44]], "largest_force_eV_per_A": 0.054}, "notes_on_the_results": {"warnings": ["The interface has rearranged, moving an atom of Si in MoSi₂ by 1.3 Å. The work includes that, and another search could end elsewhere."]}, "run_times": ["structure search with the learned potential PET-MAD and D3 (198 atoms): 387 s on 16 vCPUs (AMD EPYC).", "r²SCAN+rVV10 potentials and edges of a bulk crystal in our DFT code (7 atoms): 4 s on 16 vCPUs (AMD EPYC).", "HSE06 band edges of a bulk crystal in our DFT code (7 atoms): 16 s on 16 vCPUs (Intel Xeon).", "r²SCAN+rVV10 relaxation of a slab in our DFT code, 3 runs (72 to 198 atoms): 21 to 1,467 s each on 16 vCPUs (AMD EPYC, Intel Xeon).", "r²SCAN+rVV10 single point of a slab in our DFT code, 3 runs (72 to 198 atoms): 25 to 463 s each on 16 vCPUs (AMD EPYC, Intel Xeon)."]}